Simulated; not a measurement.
{"title": "Ga (adatom) + Ge (top layer) → Ga (top layer) + Ge (adatom), on Ge(001)-2×1", "sort": "incorporation of an adatom", "process": "epitaxy on Ge from the vapour, or its doping, pretreatment or contamination", "equation": "Ga (adatom) + Ge (top layer) → Ga (top layer) + Ge (adatom)", "surface": "Ge(001)-2×1: rows of dimers, eight to a cell. It is clean.", "series": [{"series": "incorporation of an adatom, as the dopant changes (crystal: Ge; face: (001)-2×1; cover: none)", "what_changes": "the dopant", "here": "Ga"}, {"series": "incorporation of an adatom, as the crystal changes (dopant: Ga; face: (001)-2×1; cover: none)", "what_changes": "the crystal", "here": "Ge"}], "method": {"slab": "The slab has 7 atomic layers, and was built at the bulk's r²SCAN+rVV10 lattice constants. Its lowest two layers are held, as is the underside's ending of H. The top's reconstruction and cover were chosen, and weren't tested against others. For this record DFT relaxed all but the 64 held atoms of the slab's 145 (GaGe₁₁₂H₃₂), in a periodic cell of 16.00 by 16.00 Å at 90° (2.56 nm²) that is 25 Å high.", "dft": "Plane-wave PAW DFT in our DFT code, with a cutoff of 510 eV (around which the plane waves fade out), the single k-point (0.25, 0.25), Gaussian smearing of 0.02 eV and a dipole correction. Structures were converged on r²SCAN+rVV10's own forces, to 0.03 eV/Å unless a doubt says otherwise, by our optimiser, in which a learned potential only chooses the next point. Each energy is then a single point with a search for lower electronic states, magnetic ones included. The values in HSE06-D3(BJ), rev-vdW-DF2 and RPBE are such single points on r²SCAN+rVV10's structures, and not those methods' own minima or saddles. RPBE has no dispersion term, so can put a state that dispersion binds, as it does a large adsorbed molecule, far too high.", "search": "Where a state's sites or forms were searched, that was done with the potential PET-MAD (PET-MAD-S 1.6, learned from r²SCAN without spin), with D3(BJ) added. DFT relaxed the lowest few, and its lowest is given, passing over any that were seen to have split or swapped atoms. A lower form may exist.", "warnings": "The optimiser's points go through the program's interface for dynamics, which can warn of a trajectory's energy whenever the search jumps to an unrelated structure. A real change of electronic state at a given structure shows against its single point, and is then listed as a doubt."}, "known_errors": ["This sort of energy hasn't been checked against measurements.", "On our structures, mostly of non-metals, VASP's single points repeated 133 of r²SCAN+rVV10's barriers to 0.008 eV on average (1% of their mean size), and 159 reaction energies to 0.012 eV (1%). A finer k-mesh moved such values by under 0.01 eV on average (under 1%), and by 0.17 eV at most.", "Energies are electronic ones, extrapolated to no smearing, with no zero-point, thermal or entropy terms and no spin–orbit coupling. They hold for this slab and coverage, and the slab's size wasn't varied for this case."], "values": [{"quantity": "incorporation energy", "definition": "The change in energy as an adatom of Ga and one Ge atom of the top layer swap roles, which is negative where that is favoured. Each adatom is in the lowest place that was found near the site, other than those in which it enters the lattice, which can be lower. No path between the two was calculated.", "eV": {"r²SCAN+rVV10": 0.03, "HSE06-D3(BJ)": 0.07, "rev-vdW-DF2": 0.07, "RPBE": 0.09}, "agreement": "The slab's 3 methods with dispersion agree on the sign, and span 0.04 eV."}], "states": {"about": "All of these are r²SCAN+rVV10's, unless a key names another method. An atom's number is its place in the cell, and a bonded neighbour is any atom within about 1.3 times the sum of the covalent radii, which at a saddle can be a mere contact. Bader's charges are left out where their basins were doubtful, and on a slab with covalent bonds between like atoms, where their signs can mislead. Löwdin's are on another scale, and are too positive by the electrons that their orbitals miss, as their mean shows. Atoms' moments are Hirshfeld's. A slab's gap and edges are those of the whole thin slab at its k-points, surface states and underside included, so they aren't the material's own. Those points omit Γ, so they can overstate even the slab's gap, and serve only to compare states. The dipole is the whole cell's, and is positive where its positive end is on top.", "each": [{"state": "Ga as an adatom", "formula": "GaGe₁₁₂H₃₂", "forms_relaxed_by_dft": 8, "bonded_neighbours_Å": {"Ga145": "Ge16 2.54, Ge12 2.54, Ge28 2.90", "Ge11": "Ge27 2.51, Ge23 2.53, Ge12 2.62"}, "loewdin_charges_e": {"Ga145": 0.2, "Ge11": -0.09, "mean of all atoms": 0.03}, "moments_muB": {"cell": 1.0, "Ge15": 0.53}, "gap_eV": {"r²SCAN+rVV10": 0.51, "HSE06-D3(BJ)": 0.83}, "band_edges_from_the_vacuum_eV": {"r²SCAN+rVV10": {"highest_filled": -4.84, "lowest_empty": -4.33}, "HSE06-D3(BJ)": {"highest_filled": -4.89, "lowest_empty": -4.06}}, "dipole_e_Å": -0.01, "positions_Å": "Ge11 8.57 8.03 15.79; Ge12 11.12 8.03 15.18; Ge16 11.17 11.92 15.26; Ge23 8.10 6.16 14.14; Ge27 8.05 9.86 14.13; Ge28 11.85 9.99 13.85; Ga145 11.74 9.94 16.74"}, {"state": "Ga in the top layer, and the Ge atom that it displaced as an adatom nearby", "formula": "GaGe₁₁₂H₃₂", "forms_relaxed_by_dft": 8, "bonded_neighbours_Å": {"Ge145": "Ge12 2.51, Ge8 2.53, Ge24 2.63", "Ga11": "Ge23 2.41, Ge27 2.42, Ge12 2.52"}, "loewdin_charges_e": {"Ge145": 0.1, "Ga11": 0.14, "mean of all atoms": 0.03}, "moments_muB": {"cell": 1.0, "Ge145": 0.4, "Ge8": 0.12}, "gap_eV": {"r²SCAN+rVV10": 0.5, "HSE06-D3(BJ)": 0.76}, "band_edges_from_the_vacuum_eV": {"r²SCAN+rVV10": {"highest_filled": -4.99, "lowest_empty": -4.49}, "HSE06-D3(BJ)": {"highest_filled": -5.06, "lowest_empty": -4.3}}, "dipole_e_Å": -0.03, "positions_Å": "Ge8 11.08 4.10 15.20; Ga11 8.72 7.96 14.93; Ge12 11.20 7.90 15.35; Ge23 8.00 5.79 14.18; Ge24 11.90 6.05 13.80; Ge27 8.08 10.17 14.18; Ge145 12.36 5.94 16.39"}]}, "run_times": ["relaxations with the learned potential PET-MAD and D3(BJ), 2 runs (145 atoms): 196 to 464 s each on 8 vCPUs (AMD EPYC).", "a run of our DFT code that needed more memory, 16 runs (145 atoms): 349 to 1,628 s each on 16 vCPUs (AMD EPYC, Intel Xeon).", "r²SCAN+rVV10 relaxation in our DFT code, with the learned potential PET-MAD choosing the steps, 16 runs (145 atoms): 268 to 1,923 s each on 32 vCPUs (AMD EPYC, Intel Xeon).", "r²SCAN+rVV10 single point in our DFT code, with a search for lower electronic states, 16 runs (145 atoms): 282 to 1,254 s each on 16 vCPUs (AMD EPYC, Intel Xeon).", "rev-vdW-DF2 single point in our DFT code, with a search for lower electronic states, 2 runs (145 atoms): 208 to 273 s each on 16 vCPUs (AMD EPYC).", "RPBE single point in our DFT code, with a search for lower electronic states, 2 runs (145 atoms): 217 to 391 s each on 16 vCPUs (AMD EPYC, Intel Xeon).", "HSE06-D3(BJ) single point in our DFT code, with a search for lower electronic states (145 atoms): 1,681 s on 32 vCPUs (AMD EPYC 9755).", "HSE06-D3(BJ) single point in our DFT code, with a search for lower electronic states (145 atoms): 37 s on one H100."]}